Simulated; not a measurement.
{"property": "binding of a point defect to a dislocation", "host": "W", "host_structure": "bcc", "dislocation": "1/2⟨111⟩ 71° mixed dislocation", "burgers_vector": "1/2⟨111⟩, 2.73 Å long", "line": "⟨111⟩", "glide_plane": "{110}", "defect": "S in place of W", "series": ["Substitutes for W, and its vacancy, at the 1/2⟨111⟩ 71° mixed dislocation in W, by defect", "S in place of W at the dislocations of W, by dislocation", "Substitutional S at the 1/2⟨111⟩ 71° mixed dislocation in bcc elements, by host"], "definition": "The defect's energy in the perfect crystal less that at its best place found at the core, each over the same cell without it, so that a positive value means attraction. The defect is defined by the atoms added and removed, and may take any shape.", "cell": "A periodic cell of 609 atoms, 8.2 Å long along the line, has two straight dislocations of opposite sign. Each lies 22 Å from the nearest other, and the cell was strained to cancel its mean normal stresses across the line, which leaves shear stresses of up to 0.9 GPa. One dislocation takes the defect.", "method": "Plane-wave PAW DFT in our DFT code, at 0 K, with no vibrations or spin–orbit coupling. Every run has a cutoff of 330 eV (the middle of its fade, and below the program's default for many elements), with our DFT code's larger frozen core for W, and Gaussian smearing of 0.25 eV. PBEsol relaxed the structures, at its own lattice. The values in r²SCAN and RPBE are single points on those, scaled to each one's own volume. Each supercell's energy follows our DFT code's search for lower electronic states, magnetic ones included. The reference is a perfect supercell of 216 atoms with the same length along the line. Forces are under 0.02 eV/Å, with the atoms over 11 Å across the line from the defect held, on a 1×1×2 k-mesh that is shifted by a quarter step. Half-shifted meshes of 2×2×8 and 3×3×8 in the two cells, run from the same moments with no new search, change PBEsol's binding by -0.04 eV, which is added to each method's value. They also decide between places within 0.08 eV.", "search": "At the core the learned potential PET-MAD made 31 relaxations, from unlike sites and from random leaps. DFT relaxed 6 structures: the lowest of those and some sites picked for their strain or bonding. The perfect crystal was searched likewise, with 1 in DFT.", "known_errors": "This kind of calculation narrowly missed its check against measurements. r²SCAN gave 9 of 13 bindings within a factor of 1.5 (median error 18%), while H in Al, N in Fe, O in Ta and Ag in Al were 36 to 70% too weak. Differences between like cases had 13 of 16 signs right, but a median error of 53%, where 50% was allowed. That covers only the hosts Al, Fe, Ni, Cu, Ag, Ta and W. In a test with embedded-atom potentials, this cell bound a vacancy 9% more strongly in W and 9% more strongly in Fe than a cell over twice as wide. In 5 DFT repeats, a line at least half as long again changed the binding by 0.015 eV (3%) on average. In 11 random cases, a search twice as wide and from another seed changed none by over 0.03 eV (3%). On nine bindings in Al, Cu, Mo and W, eight of them in smaller cells, r²SCAN in VASP differed by 0.012 eV (2%) on average, and by at most 0.035 eV (9%). On 27 in Al, Nb and Ta it differed by 0.029 eV (4%) on average, and most for Fe, whose moments differed too: by 0.12 eV (14%) in Ta, and by 0.23 eV in Nb, where our DFT code found no binding. In 58 tests of r²SCAN, PBEsol and RPBE on small cells, these settings gave forces within 0.5% of those at 600 eV with the default cores.", "binding_energy_eV": {"PBEsol": 2.15, "r²SCAN": 2.4, "RPBE": 2.07}, "agreement": "All find attraction. They span 0.33 eV, or 15% of their mean size.", "by_place": {"about": "PBEsol's binding at each unlike place that it relaxed, on the relaxations' mesh, plus the finer meshes' change of the best place's binding. So the other rows can be 0.1 eV off.", "columns": ["x from the core's middle (Å)", "y", "the clean site's volume (% over the crystal's)", "nearest atoms", "binding (eV)"], "rows": [[-1.0, 0.0, -3.1, "6 W at 2.35–2.66 Å", 2.15], [1.0, 0.0, -2.9, "6 W at 2.35–2.67 Å", 2.13], [-1.6, 2.2, 13.0, "6 W at 2.44–2.86 Å", 1.24], [0.0, -2.5, -5.1, "10 W at 2.46–3.01 Å", 0.67], [-16.3, 0.5, -0.1, "9 W at 2.48–3.03 Å", 0.07, "between the dislocations"]]}, "structures_in_PBEsol": {"about": "Of the main states. Atoms are given in Å from the guest, with z along the line, and at the core y normal to {110}. The crystal's nearest neighbours are 2.73 Å apart. A Löwdin charge depends on its basis, and suits only a comparison of the two places.", "clean_core": {"atoms_unlike_the_crystal's_by_common_neighbour_analysis_in_2.73_ang_of_line": {"other": 4}}, "at_the_core": {"ang_from_the_core's_middle": 1.0, "side": "the extra half-plane's (compressed)", "clean_site's_Voronoi_volume_percent_over_the_crystal's": -3.1, "nearest_atoms": "6 W at 2.35–2.66 Å", "ang_off_its_site": 0.61, "host_atoms_that_moved_over_0.3_bonds": 0, "Lowdin_charge_e": 0.13, "moment_added_to_the_cell_muB": 0.0, "atoms": ["S 0.00 0.00 0.00", "W 1.96 -0.44 1.21", "W -2.33 -0.30 -0.40", "W -0.61 2.00 -1.22", "W -0.17 -0.48 -2.40", "W -0.55 1.87 1.55", "W 2.15 -0.47 -1.51", "W 0.99 -2.72 -0.56", "W -0.17 -0.47 3.10", "W -1.44 -2.64 1.31", "W 2.73 1.93 0.06", "W -1.45 -2.70 -1.42", "W -2.52 -0.32 2.30", "W 0.98 -2.73 2.17", "W -3.33 2.02 0.59", "W -2.54 -0.32 -3.19"]}, "in_the_perfect_crystal": {"nearest_atoms": "9 W at 2.48–2.98 Å", "ang_off_its_site": 0.38, "host_atoms_that_moved_over_0.3_bonds": 0, "Lowdin_charge_e": 0.04, "moment_added_to_the_cell_muB": 0.0, "atoms": ["S 0.00 0.00 0.00", "W -1.11 -1.93 1.11", "W -2.37 0.28 -0.70", "W 1.44 -1.92 -0.69", "W 0.17 0.29 -2.52", "W -1.14 -1.99 -1.65", "W 0.16 0.27 2.94", "W -1.12 2.50 1.11", "W 2.74 0.27 1.11", "W 1.45 2.50 -0.72", "W -2.43 0.30 2.06", "W 1.48 -1.96 2.07", "W -1.12 2.55 -1.63", "W 2.78 0.30 -1.63", "W 1.46 2.51 2.03"]}}, "run_times": ["PBEsol relaxation of the host alone in the dipole's cell, with a search for lower electronic states, in our DFT code (609 atoms): 134 s on one H200.", "a search of a defect's sites and shapes, with the learned potential PET-MAD, 2 runs (216 to 609 atoms): 87 to 165 s each on 16 vCPUs (AMD EPYC, Intel Xeon).", "PBEsol relaxation of the defect in the dipole's cell, with a search for lower electronic states, in our DFT code, 6 runs (609 atoms): 126 to 132 s each on one H100.", "PBEsol single point of the host alone in the dipole's cell, on a finer mesh, in our DFT code (609 atoms): 82 s on one H100.", "PBEsol single point of the defect in the dipole's cell, on a finer mesh, in our DFT code, 2 runs (609 atoms): 86 to 88 s each on one H100.", "r²SCAN single point of the defect in the dipole's cell, with a search for lower electronic states, in our DFT code (609 atoms): 186 s on one H100.", "r²SCAN single point of the host alone in the dipole's cell, with a search for lower electronic states, in our DFT code (609 atoms): 190 s on one H200.", "RPBE single point of the defect in the dipole's cell, with a search for lower electronic states, in our DFT code (609 atoms): 102 s on one H100.", "RPBE single point of the host alone in the dipole's cell, with a search for lower electronic states, in our DFT code (609 atoms): 99 s on one H100.", "PBEsol relaxation of the host alone in the perfect supercell, with a search for lower electronic states, in our DFT code (216 atoms): 1,036 s on 8 vCPUs (AMD EPYC).", "PBEsol relaxation of the defect in the perfect supercell, with a search for lower electronic states, in our DFT code (216 atoms): 1,478 s on 8 vCPUs (AMD EPYC).", "PBEsol single point of the host alone in the perfect supercell, on a finer mesh, in our DFT code (216 atoms): 25 s on one H200.", "PBEsol single point of the defect in the perfect supercell, on a finer mesh, in our DFT code (216 atoms): 24 s on one H100.", "r²SCAN single point of the defect in the perfect supercell, with a search for lower electronic states, in our DFT code (216 atoms): 28 s on one H100.", "r²SCAN single point of the host alone in the perfect supercell, with a search for lower electronic states, in our DFT code (216 atoms): 1,299 s on 8 vCPUs (AMD EPYC).", "RPBE single point of the defect in the perfect supercell, with a search for lower electronic states, in our DFT code (216 atoms): 18 s on one H100.", "RPBE single point of the host alone in the perfect supercell, with a search for lower electronic states, in our DFT code (216 atoms): 767 s on 8 vCPUs (AMD EPYC)."]}